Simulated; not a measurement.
{"series": "Thermal ALD on Mo(321) from Mo(C6H6)2", "what_changes": "the co-reactant", "about": "These values are gathered from the members' own records, and the series may have further members that aren't given here. A pair of members is compared in the methods that have both. The methods disagree on it if two put it in opposite orders, each by more than any stated margin, and it's otherwise too close to tell if one is within that margin. Signs are counted likewise. A percentage is null where the mean size is within the margin. Agreement between methods doesn't show that they're right.", "quantities": [{"quantity": "the lowest temperature at which the film grows, limited or not, in K", "methods_and_checks": ["Our own mean-field simulations of thermal ALD on one face of the film, every 25 °C from 50 to 650 °C, with rate constants from plane-wave DFT: rev-vdW-DF2's structures and vibrations, and each functional's single points. The model has only the film's own surface and buries free carbon only where a quantity says so, so it can miss the decomposition that ends a real window. It assumes that by-products never return, so that an uphill cycle can run, that a dose of Si or B limits itself, and that just one layer of a compound film can react in a cycle, and mixes freely. It also assumes that H and a co-reactant's own species don't crowd the precursor's, though in DFT's layers they do. Many windows rest on that, so a note gives rev-vdW-DF2's value with shared crowding where it differs. Each cycle has its own list of steps, whose choice can change a carbon-bearing precursor's growth hundreds of times, and decide whether there is any. A full layer can jam, since a step's products need their whole size in it, which can give a false lack of growth. Growth can be very sensitive to those sizes: making one residue 7% smaller cut one cycle's a hundredfold, and giving fragments that differ only in H their own sizes, in place of one, moved some onsets by over 200 K, in several functionals alike. Growth counts as the film's where it's near its composition, the precursor doesn't go on depositing with its residues, and no one foreign solid stays favoured, with over one atom a nm² of its foreign elements on the face, through all the doses (in unlimited growth, the precursor's) of the last cycle, or of most of the last ones where they swing. One usually is after some dose, so a real film may be impure. Growth doesn't count as self-limited where a longer dose of the precursor, or of a co-reactant with Al or Zn, was found to raise the deposit steeply, to several layers. All four functionals put every checked deposition from a halide, a carbonyl or RuO4 too far uphill, by about half of its enthalpy's mean size, so a lack of growth, or etching, may be false even where they agree. This model missed our pass mark against published processes (70% of each outcome right, and temperatures within 50 K, better than guessing their median and 75% in order). So did an earlier version, whose cases guided its changes. It ran at its own doses, on flat faces, and is fitted to no case, but wasn't built blind to any. Growth counted, self-limited or not, at any temperature that the paper tried, unless one foreign solid stayed favoured. The figures are rev-vdW-DF2's. Its new cases are too few for a pass. Of 6 processes that grew the metal, it grew it in 3, but all of those are just old cases with one more dose. In 6 that grew an oxide or a nitride, it grew no metal, but nothing else either. For 7 precursors, its temperatures of decomposition were a mean 219 K from the published ones (42% of the absolute temperature; +162 K with its sign), or 120 K (23%; +40 K) if their carbon can become graphite, against 85 K for guessing their median. Many of the published ones are only upper bounds, and one is disputed. On the old cases, which are no test of the changes, it grew the metal in 19 of the 24 that did (RPBE in 4, and rev-vdW-DF2 in 2 if every adsorbate crowds every other), and wrongly in 3 of the 11 that didn't. It was off by 78 K (16%; +58 K) in 18 lowest reported temperatures of growth, against 47 K for guessing, and by 267 K (50%; +255 K) in 8 of decomposition, or 126 K (24%; +37 K) with graphite, against 86 K. Temperatures outside 50 to 650 °C count as those ends, and without graphite 9 of the 15 precursors didn't decompose below 650 °C. Most of the processes that grew the metal burn the ligands of Ru, Rh or Ir, and none confirms the model's growth from a chloride, or of a silicide or an aluminide. The model also missed our pass mark on published processes for Co, Cu, Ni, Pt, W and four nitrides, with no silicide or aluminide among them. They were listed beforehand, but the model was then changed after runs on closely related cycles, and a few weren't calculated. In rev-vdW-DF2 it grew the metal in 13 of 15 that did (7 if every adsorbate crowds every other, and 4 in RPBE), though two of those were only a Cu precursor's own decomposition. The count stayed at 13 until more of nitrogen's steps were added, which made it 14, but that came after these results had been seen, so the gain is no test. It grew the metal in just 2 of 12 more that had been set aside as poorer tests. It grew a conducting nitride in 2 of 10 that did, and only from 450 °C. Of 28 that gave an oxide, another nitride or nothing, it wrongly grew the conductor in 11 (4 with that crowding), and nothing in 14. With O₂ or O₃ as the only co-reactant, all 12 processes of Co, Cu, Ni and W really gave oxides, but it gave the metal in 7. It was off by a mean 122 K (23% of the absolute temperature; +89 K with its sign) in 11 lowest reported temperatures of growth, most of all on the nitrides, against 79 K for guessing their median. In 11 temperatures of decomposition, many only bounds and none on Cu or Ni, it was off by 264 K (51%; +264 K), or 135 K (26%; +84 K) with graphite, against 66 K. Those figures count as 650 °C the 2 that didn't grow below that, and the 7 that didn't decompose (1 with graphite)."], "members": [{"member": "CH3OH", "note": "None up to 923 K in rev-vdW-DF2, r²SCAN+rVV10, optB88-vdW and RPBE. In the model all sites are alike, and each fragment and top has the best place that was found, so on this face every site can act as the step's edge, and the terraces have no paths of their own. As the precursor lands, a ligand already lets go of much of its hold on the metal, so its binding includes that, and its first barriers aren't those of the whole molecule. Whether a search finds such a form is partly chance, and can make similar precursors' binding differ by over 2 eV. The precursor's carbon has no sink in the model's main runs, so any that stays shuts the face, and limits the growth by assumption. A lack of deposition by the precursor alone, or a window's upper end, is therefore no sign that it's stable. In the other limit, if its carbon can also become graphite with no barrier, which may be too easy, the precursor alone first goes on depositing at 150 °C in rev-vdW-DF2. Near or below the simulated amounts of C*, DFT's layers rebuild the face or react, so their saturation is unsure, and a real face may go on reacting."}, {"member": "H2", "note": "None up to 923 K in rev-vdW-DF2, r²SCAN+rVV10, optB88-vdW and RPBE. The cycles already deposit from 923 K in rev-vdW-DF2 (solid MoC), and only the favouring of that solid keeps this from counting. How much of it would form wasn't calculated. In the model all sites are alike, and each fragment and top has the best place that was found, so on this face every site can act as the step's edge, and the terraces have no paths of their own. As the precursor lands, a ligand already lets go of much of its hold on the metal, so its binding includes that, and its first barriers aren't those of the whole molecule. Whether a search finds such a form is partly chance, and can make similar precursors' binding differ by over 2 eV. The precursor's carbon has no sink in the model's main runs, so any that stays shuts the face, and limits the growth by assumption. A lack of deposition by the precursor alone, or a window's upper end, is therefore no sign that it's stable. In the other limit, if its carbon can also become graphite with no barrier, which may be too easy, the precursor alone first goes on depositing at 150 °C in rev-vdW-DF2. Near or below the simulated amounts of C*, DFT's layers rebuild the face or react, so their saturation is unsure, and a real face may go on reacting."}, {"member": "H2O", "note": "None up to 923 K in RPBE. With shared crowding, none. How much of it would form wasn't calculated. At 375 °C rev-vdW-DF2 favours solid C after Mo(C6H6)2, by 0.42 eV an atom; and MoO2 after H2O, by 0.38 eV an atom. The model keeps such atoms on top, for another dose to remove, so a real film may be less pure, or that solid. In the model all sites are alike, and each fragment and top has the best place that was found, so on this face every site can act as the step's edge, and the terraces have no paths of their own. As the precursor lands, a ligand already lets go of much of its hold on the metal, so its binding includes that, and its first barriers aren't those of the whole molecule. Whether a search finds such a form is partly chance, and can make similar precursors' binding differ by over 2 eV. The precursor's carbon has no sink in the model's main runs, so any that stays shuts the face, and limits the growth by assumption. A lack of deposition by the precursor alone, or a window's upper end, is therefore no sign that it's stable. In the other limit, if its carbon can also become graphite with no barrier, which may be too easy, the precursor alone first goes on depositing at 150 °C in rev-vdW-DF2. At 200 °C in r²SCAN+rVV10; 175 °C in optB88-vdW the cycles don't settle, but swing, and their mean is given. Such swings need the model's uniform layer, and may not be real. Near or below the simulated amounts of C* and O*, DFT's layers rebuild the face or react, so their saturation is unsure, and a real face may go on reacting.", "rev-vdW-DF2": 598.0, "r²SCAN+rVV10": 623.0, "optB88-vdW": 598.0}, {"member": "HCOOH", "note": "None up to 923 K in RPBE. With shared crowding, none. The cycles already deposit from 498 K in r²SCAN+rVV10 (solid MoO2), and only the favouring of that solid keeps this from counting. How much of it would form wasn't calculated. At 375 °C rev-vdW-DF2 favours solid C after Mo(C6H6)2, by 0.42 eV an atom; and MoO2 after HCOOH, by 0.59 eV an atom. The model keeps such atoms on top, for another dose to remove, so a real film may be less pure, or that solid. In the model all sites are alike, and each fragment and top has the best place that was found, so on this face every site can act as the step's edge, and the terraces have no paths of their own. As the precursor lands, a ligand already lets go of much of its hold on the metal, so its binding includes that, and its first barriers aren't those of the whole molecule. Whether a search finds such a form is partly chance, and can make similar precursors' binding differ by over 2 eV. The precursor's carbon has no sink in the model's main runs, so any that stays shuts the face, and limits the growth by assumption. A lack of deposition by the precursor alone, or a window's upper end, is therefore no sign that it's stable. In the other limit, if its carbon can also become graphite with no barrier, which may be too easy, the precursor alone first goes on depositing at 150 °C in rev-vdW-DF2. At 325 °C in rev-vdW-DF2; 400 °C in RPBE, where no growth is given, Mo starts to deposit within 200 more cycles, though perhaps not as the pure film. A functional was run so long at one temperature at most, so growth may start late at others too. At 175 to 200 °C in r²SCAN+rVV10; 150 °C in optB88-vdW the cycles don't settle, but swing, and their mean is given. Such swings need the model's uniform layer, and may not be real. Near or below the simulated amounts of C* and O*, DFT's layers rebuild the face or react, so their saturation is unsure, and a real face may go on reacting.", "rev-vdW-DF2": 623.0, "r²SCAN+rVV10": 623.0, "optB88-vdW": 623.0}, {"member": "N2H4", "note": "None up to 923 K in rev-vdW-DF2, r²SCAN+rVV10, optB88-vdW and RPBE. With shared crowding, 823 K. The cycles already deposit from 698 K in rev-vdW-DF2 (solid MoC), 748 K in r²SCAN+rVV10 (solid MoC) and 673 K in optB88-vdW (solid C), and only the favouring of that solid keeps this from counting. How much of it would form wasn't calculated. In the model all sites are alike, and each fragment and top has the best place that was found, so on this face every site can act as the step's edge, and the terraces have no paths of their own. As the precursor lands, a ligand already lets go of much of its hold on the metal, so its binding includes that, and its first barriers aren't those of the whole molecule. Whether a search finds such a form is partly chance, and can make similar precursors' binding differ by over 2 eV. The precursor's carbon has no sink in the model's main runs, so any that stays shuts the face, and limits the growth by assumption. A lack of deposition by the precursor alone, or a window's upper end, is therefore no sign that it's stable. In the other limit, if its carbon can also become graphite with no barrier, which may be too easy, the precursor alone first goes on depositing at 150 °C in rev-vdW-DF2. Near or below the simulated amounts of C* and N*, DFT's layers rebuild the face or react, so their saturation is unsure, and a real face may go on reacting."}, {"member": "NH3", "note": "None up to 923 K in rev-vdW-DF2, r²SCAN+rVV10, optB88-vdW and RPBE. The cycles already deposit from 923 K in rev-vdW-DF2 (solid MoC), and only the favouring of that solid keeps this from counting. How much of it would form wasn't calculated. In the model all sites are alike, and each fragment and top has the best place that was found, so on this face every site can act as the step's edge, and the terraces have no paths of their own. As the precursor lands, a ligand already lets go of much of its hold on the metal, so its binding includes that, and its first barriers aren't those of the whole molecule. Whether a search finds such a form is partly chance, and can make similar precursors' binding differ by over 2 eV. The precursor's carbon has no sink in the model's main runs, so any that stays shuts the face, and limits the growth by assumption. A lack of deposition by the precursor alone, or a window's upper end, is therefore no sign that it's stable. In the other limit, if its carbon can also become graphite with no barrier, which may be too easy, the precursor alone first goes on depositing at 150 °C in rev-vdW-DF2. Near or below the simulated amounts of C* and N*, DFT's layers rebuild the face or react, so their saturation is unsure, and a real face may go on reacting."}, {"member": "O2", "note": "With shared crowding, none. At 375 °C rev-vdW-DF2 favours solid C after Mo(C6H6)2, by 0.42 eV an atom; and MoO2 after O2, by 1.53 eV an atom. The model keeps such atoms on top, for another dose to remove, so a real film may be less pure, or that solid. With O2 or O3 alone, all 12 checked published processes of Co, Cu, Ni and W gave oxides, which can't grow in these cycles, so the growth of metallic Mo is probably false. In the model all sites are alike, and each fragment and top has the best place that was found, so on this face every site can act as the step's edge, and the terraces have no paths of their own. As the precursor lands, a ligand already lets go of much of its hold on the metal, so its binding includes that, and its first barriers aren't those of the whole molecule. Whether a search finds such a form is partly chance, and can make similar precursors' binding differ by over 2 eV. The precursor's carbon has no sink in the model's main runs, so any that stays shuts the face, and limits the growth by assumption. A lack of deposition by the precursor alone, or a window's upper end, is therefore no sign that it's stable. In the other limit, if its carbon can also become graphite with no barrier, which may be too easy, the precursor alone first goes on depositing at 150 °C in rev-vdW-DF2. MoO3 leaves as fast as its vapour pressure in the model allows at 300 to 350 °C in RPBE. That rate is an upper bound, and the pressure can be several powers of ten off, so any etching, onset or end of growth there is unsure. Near or below the simulated amounts of C* and O*, DFT's layers rebuild the face or react, so their saturation is unsure, and a real face may go on reacting.", "rev-vdW-DF2": 623.0, "r²SCAN+rVV10": 673.0, "optB88-vdW": 648.0}, {"member": "O2 and then H2", "note": "With shared crowding, none. At 375 °C rev-vdW-DF2 favours solid C after Mo(C6H6)2, by 0.42 eV an atom; and MoO2 after O2, by 1.53 eV an atom; and MoO2 after H2, by 0.40 eV an atom. The model keeps such atoms on top, for another dose to remove, so a real film may be less pure, or that solid. In the model all sites are alike, and each fragment and top has the best place that was found, so on this face every site can act as the step's edge, and the terraces have no paths of their own. As the precursor lands, a ligand already lets go of much of its hold on the metal, so its binding includes that, and its first barriers aren't those of the whole molecule. Whether a search finds such a form is partly chance, and can make similar precursors' binding differ by over 2 eV. The precursor's carbon has no sink in the model's main runs, so any that stays shuts the face, and limits the growth by assumption. A lack of deposition by the precursor alone, or a window's upper end, is therefore no sign that it's stable. In the other limit, if its carbon can also become graphite with no barrier, which may be too easy, the precursor alone first goes on depositing at 150 °C in rev-vdW-DF2. MoO3 leaves as fast as its vapour pressure in the model allows at 300 to 350 °C in RPBE. That rate is an upper bound, and the pressure can be several powers of ten off, so any etching, onset or end of growth there is unsure. Near or below the simulated amounts of C* and O*, DFT's layers rebuild the face or react, so their saturation is unsure, and a real face may go on reacting.", "rev-vdW-DF2": 623.0, "r²SCAN+rVV10": 673.0, "optB88-vdW": 648.0}, {"member": "O3", "note": "With shared crowding, none. At 375 °C rev-vdW-DF2 favours solid C after Mo(C6H6)2, by 0.42 eV an atom; and MoO2 after O3, by 1.68 eV an atom. The model keeps such atoms on top, for another dose to remove, so a real film may be less pure, or that solid. With O2 or O3 alone, all 12 checked published processes of Co, Cu, Ni and W gave oxides, which can't grow in these cycles, so the growth of metallic Mo is probably false. In the model all sites are alike, and each fragment and top has the best place that was found, so on this face every site can act as the step's edge, and the terraces have no paths of their own. As the precursor lands, a ligand already lets go of much of its hold on the metal, so its binding includes that, and its first barriers aren't those of the whole molecule. Whether a search finds such a form is partly chance, and can make similar precursors' binding differ by over 2 eV. The precursor's carbon has no sink in the model's main runs, so any that stays shuts the face, and limits the growth by assumption. A lack of deposition by the precursor alone, or a window's upper end, is therefore no sign that it's stable. In the other limit, if its carbon can also become graphite with no barrier, which may be too easy, the precursor alone first goes on depositing at 150 °C in rev-vdW-DF2. MoO3 leaves as fast as its vapour pressure in the model allows at 300 to 350 °C in RPBE. That rate is an upper bound, and the pressure can be several powers of ten off, so any etching, onset or end of growth there is unsure. Near or below the simulated amounts of C* and O*, DFT's layers rebuild the face or react, so their saturation is unsure, and a real face may go on reacting.", "rev-vdW-DF2": 623.0, "r²SCAN+rVV10": 673.0, "optB88-vdW": 648.0}, {"member": "O3 and then H2", "note": "With shared crowding, none. At 375 °C rev-vdW-DF2 favours solid C after Mo(C6H6)2, by 0.42 eV an atom; and MoO2 after O3, by 1.68 eV an atom; and MoO2 after H2, by 0.40 eV an atom. The model keeps such atoms on top, for another dose to remove, so a real film may be less pure, or that solid. In the model all sites are alike, and each fragment and top has the best place that was found, so on this face every site can act as the step's edge, and the terraces have no paths of their own. As the precursor lands, a ligand already lets go of much of its hold on the metal, so its binding includes that, and its first barriers aren't those of the whole molecule. Whether a search finds such a form is partly chance, and can make similar precursors' binding differ by over 2 eV. The precursor's carbon has no sink in the model's main runs, so any that stays shuts the face, and limits the growth by assumption. A lack of deposition by the precursor alone, or a window's upper end, is therefore no sign that it's stable. In the other limit, if its carbon can also become graphite with no barrier, which may be too easy, the precursor alone first goes on depositing at 150 °C in rev-vdW-DF2. MoO3 leaves as fast as its vapour pressure in the model allows at 300 to 350 °C in RPBE. That rate is an upper bound, and the pressure can be several powers of ten off, so any etching, onset or end of growth there is unsure. Near or below the simulated amounts of C* and O*, DFT's layers rebuild the face or react, so their saturation is unsure, and a real face may go on reacting.", "rev-vdW-DF2": 623.0, "r²SCAN+rVV10": 673.0, "optB88-vdW": 648.0}]}, {"quantity": "the width of the film's window of self-limited growth up to 400 °C, in K (25 for each temperature in it)", "methods_and_checks": ["Our own mean-field simulations of thermal ALD on one face of the film, every 25 °C from 50 to 650 °C, with rate constants from plane-wave DFT: rev-vdW-DF2's structures and vibrations, and each functional's single points. The model has only the film's own surface and buries free carbon only where a quantity says so, so it can miss the decomposition that ends a real window. It assumes that by-products never return, so that an uphill cycle can run, that a dose of Si or B limits itself, and that just one layer of a compound film can react in a cycle, and mixes freely. It also assumes that H and a co-reactant's own species don't crowd the precursor's, though in DFT's layers they do. Many windows rest on that, so a note gives rev-vdW-DF2's value with shared crowding where it differs. Each cycle has its own list of steps, whose choice can change a carbon-bearing precursor's growth hundreds of times, and decide whether there is any. A full layer can jam, since a step's products need their whole size in it, which can give a false lack of growth. Growth can be very sensitive to those sizes: making one residue 7% smaller cut one cycle's a hundredfold, and giving fragments that differ only in H their own sizes, in place of one, moved some onsets by over 200 K, in several functionals alike. Growth counts as the film's where it's near its composition, the precursor doesn't go on depositing with its residues, and no one foreign solid stays favoured, with over one atom a nm² of its foreign elements on the face, through all the doses (in unlimited growth, the precursor's) of the last cycle, or of most of the last ones where they swing. One usually is after some dose, so a real film may be impure. Growth doesn't count as self-limited where a longer dose of the precursor, or of a co-reactant with Al or Zn, was found to raise the deposit steeply, to several layers. All four functionals put every checked deposition from a halide, a carbonyl or RuO4 too far uphill, by about half of its enthalpy's mean size, so a lack of growth, or etching, may be false even where they agree. This model missed our pass mark against published processes (70% of each outcome right, and temperatures within 50 K, better than guessing their median and 75% in order). So did an earlier version, whose cases guided its changes. It ran at its own doses, on flat faces, and is fitted to no case, but wasn't built blind to any. Growth counted, self-limited or not, at any temperature that the paper tried, unless one foreign solid stayed favoured. The figures are rev-vdW-DF2's. Its new cases are too few for a pass. Of 6 processes that grew the metal, it grew it in 3, but all of those are just old cases with one more dose. In 6 that grew an oxide or a nitride, it grew no metal, but nothing else either. For 7 precursors, its temperatures of decomposition were a mean 219 K from the published ones (42% of the absolute temperature; +162 K with its sign), or 120 K (23%; +40 K) if their carbon can become graphite, against 85 K for guessing their median. Many of the published ones are only upper bounds, and one is disputed. On the old cases, which are no test of the changes, it grew the metal in 19 of the 24 that did (RPBE in 4, and rev-vdW-DF2 in 2 if every adsorbate crowds every other), and wrongly in 3 of the 11 that didn't. It was off by 78 K (16%; +58 K) in 18 lowest reported temperatures of growth, against 47 K for guessing, and by 267 K (50%; +255 K) in 8 of decomposition, or 126 K (24%; +37 K) with graphite, against 86 K. Temperatures outside 50 to 650 °C count as those ends, and without graphite 9 of the 15 precursors didn't decompose below 650 °C. Most of the processes that grew the metal burn the ligands of Ru, Rh or Ir, and none confirms the model's growth from a chloride, or of a silicide or an aluminide. The model also missed our pass mark on published processes for Co, Cu, Ni, Pt, W and four nitrides, with no silicide or aluminide among them. They were listed beforehand, but the model was then changed after runs on closely related cycles, and a few weren't calculated. In rev-vdW-DF2 it grew the metal in 13 of 15 that did (7 if every adsorbate crowds every other, and 4 in RPBE), though two of those were only a Cu precursor's own decomposition. The count stayed at 13 until more of nitrogen's steps were added, which made it 14, but that came after these results had been seen, so the gain is no test. It grew the metal in just 2 of 12 more that had been set aside as poorer tests. It grew a conducting nitride in 2 of 10 that did, and only from 450 °C. Of 28 that gave an oxide, another nitride or nothing, it wrongly grew the conductor in 11 (4 with that crowding), and nothing in 14. With O₂ or O₃ as the only co-reactant, all 12 processes of Co, Cu, Ni and W really gave oxides, but it gave the metal in 7. It was off by a mean 122 K (23% of the absolute temperature; +89 K with its sign) in 11 lowest reported temperatures of growth, most of all on the nitrides, against 79 K for guessing their median. In 11 temperatures of decomposition, many only bounds and none on Cu or Ni, it was off by 264 K (51%; +264 K), or 135 K (26%; +84 K) with graphite, against 66 K. Those figures count as 650 °C the 2 that didn't grow below that, and the 7 that didn't decompose (1 with graphite)."], "members": [{"member": "CH3OH", "note": "In the model all sites are alike, and each fragment and top has the best place that was found, so on this face every site can act as the step's edge, and the terraces have no paths of their own. As the precursor lands, a ligand already lets go of much of its hold on the metal, so its binding includes that, and its first barriers aren't those of the whole molecule. Whether a search finds such a form is partly chance, and can make similar precursors' binding differ by over 2 eV. The precursor's carbon has no sink in the model's main runs, so any that stays shuts the face, and limits the growth by assumption. A lack of deposition by the precursor alone, or a window's upper end, is therefore no sign that it's stable. In the other limit, if its carbon can also become graphite with no barrier, which may be too easy, the precursor alone first goes on depositing at 150 °C in rev-vdW-DF2. Near or below the simulated amounts of C*, DFT's layers rebuild the face or react, so their saturation is unsure, and a real face may go on reacting.", "rev-vdW-DF2": 0.0, "r²SCAN+rVV10": 0.0, "optB88-vdW": 0.0}, {"member": "H2", "note": "In the model all sites are alike, and each fragment and top has the best place that was found, so on this face every site can act as the step's edge, and the terraces have no paths of their own. As the precursor lands, a ligand already lets go of much of its hold on the metal, so its binding includes that, and its first barriers aren't those of the whole molecule. Whether a search finds such a form is partly chance, and can make similar precursors' binding differ by over 2 eV. The precursor's carbon has no sink in the model's main runs, so any that stays shuts the face, and limits the growth by assumption. A lack of deposition by the precursor alone, or a window's upper end, is therefore no sign that it's stable. In the other limit, if its carbon can also become graphite with no barrier, which may be too easy, the precursor alone first goes on depositing at 150 °C in rev-vdW-DF2. Near or below the simulated amounts of C*, DFT's layers rebuild the face or react, so their saturation is unsure, and a real face may go on reacting.", "rev-vdW-DF2": 0.0, "r²SCAN+rVV10": 0.0, "optB88-vdW": 0.0}, {"member": "H2O", "note": "With shared crowding, 0 K. The precursor's own deposition leaves 0 K of rev-vdW-DF2's window if its carbon can also become graphite with no barrier. At 375 °C rev-vdW-DF2 favours solid C after Mo(C6H6)2, by 0.42 eV an atom; and MoO2 after H2O, by 0.38 eV an atom. The model keeps such atoms on top, for another dose to remove, so a real film may be less pure, or that solid. In the model all sites are alike, and each fragment and top has the best place that was found, so on this face every site can act as the step's edge, and the terraces have no paths of their own. As the precursor lands, a ligand already lets go of much of its hold on the metal, so its binding includes that, and its first barriers aren't those of the whole molecule. Whether a search finds such a form is partly chance, and can make similar precursors' binding differ by over 2 eV. The precursor's carbon has no sink in the model's main runs, so any that stays shuts the face, and limits the growth by assumption. A lack of deposition by the precursor alone, or a window's upper end, is therefore no sign that it's stable. In the other limit, if its carbon can also become graphite with no barrier, which may be too easy, the precursor alone first goes on depositing at 150 °C in rev-vdW-DF2. At 200 °C in r²SCAN+rVV10; 175 °C in optB88-vdW the cycles don't settle, but swing, and their mean is given. Such swings need the model's uniform layer, and may not be real. Near or below the simulated amounts of C* and O*, DFT's layers rebuild the face or react, so their saturation is unsure, and a real face may go on reacting.", "r²SCAN+rVV10": 75.0}, {"member": "HCOOH", "note": "With shared crowding, 0 K. The precursor's own deposition leaves 0 K of rev-vdW-DF2's window if its carbon can also become graphite with no barrier. At 375 °C rev-vdW-DF2 favours solid C after Mo(C6H6)2, by 0.42 eV an atom; and MoO2 after HCOOH, by 0.59 eV an atom. The model keeps such atoms on top, for another dose to remove, so a real film may be less pure, or that solid. In the model all sites are alike, and each fragment and top has the best place that was found, so on this face every site can act as the step's edge, and the terraces have no paths of their own. As the precursor lands, a ligand already lets go of much of its hold on the metal, so its binding includes that, and its first barriers aren't those of the whole molecule. Whether a search finds such a form is partly chance, and can make similar precursors' binding differ by over 2 eV. The precursor's carbon has no sink in the model's main runs, so any that stays shuts the face, and limits the growth by assumption. A lack of deposition by the precursor alone, or a window's upper end, is therefore no sign that it's stable. In the other limit, if its carbon can also become graphite with no barrier, which may be too easy, the precursor alone first goes on depositing at 150 °C in rev-vdW-DF2. At 325 °C in rev-vdW-DF2; 400 °C in RPBE, where no growth is given, Mo starts to deposit within 200 more cycles, though perhaps not as the pure film. A functional was run so long at one temperature at most, so growth may start late at others too. At 175 to 200 °C in r²SCAN+rVV10; 150 °C in optB88-vdW the cycles don't settle, but swing, and their mean is given. Such swings need the model's uniform layer, and may not be real. Near or below the simulated amounts of C* and O*, DFT's layers rebuild the face or react, so their saturation is unsure, and a real face may go on reacting.", "rev-vdW-DF2": 75.0, "r²SCAN+rVV10": 75.0, "optB88-vdW": 75.0}, {"member": "N2H4", "note": "In the model all sites are alike, and each fragment and top has the best place that was found, so on this face every site can act as the step's edge, and the terraces have no paths of their own. As the precursor lands, a ligand already lets go of much of its hold on the metal, so its binding includes that, and its first barriers aren't those of the whole molecule. Whether a search finds such a form is partly chance, and can make similar precursors' binding differ by over 2 eV. The precursor's carbon has no sink in the model's main runs, so any that stays shuts the face, and limits the growth by assumption. A lack of deposition by the precursor alone, or a window's upper end, is therefore no sign that it's stable. In the other limit, if its carbon can also become graphite with no barrier, which may be too easy, the precursor alone first goes on depositing at 150 °C in rev-vdW-DF2. Near or below the simulated amounts of C* and N*, DFT's layers rebuild the face or react, so their saturation is unsure, and a real face may go on reacting.", "rev-vdW-DF2": 0.0, "r²SCAN+rVV10": 0.0, "optB88-vdW": 0.0}, {"member": "NH3", "note": "In the model all sites are alike, and each fragment and top has the best place that was found, so on this face every site can act as the step's edge, and the terraces have no paths of their own. As the precursor lands, a ligand already lets go of much of its hold on the metal, so its binding includes that, and its first barriers aren't those of the whole molecule. Whether a search finds such a form is partly chance, and can make similar precursors' binding differ by over 2 eV. The precursor's carbon has no sink in the model's main runs, so any that stays shuts the face, and limits the growth by assumption. A lack of deposition by the precursor alone, or a window's upper end, is therefore no sign that it's stable. In the other limit, if its carbon can also become graphite with no barrier, which may be too easy, the precursor alone first goes on depositing at 150 °C in rev-vdW-DF2. Near or below the simulated amounts of C* and N*, DFT's layers rebuild the face or react, so their saturation is unsure, and a real face may go on reacting.", "rev-vdW-DF2": 0.0, "r²SCAN+rVV10": 0.0, "optB88-vdW": 0.0}, {"member": "O2", "note": "With shared crowding, 0 K. The precursor's own deposition leaves 0 K of rev-vdW-DF2's window if its carbon can also become graphite with no barrier. At 375 °C rev-vdW-DF2 favours solid C after Mo(C6H6)2, by 0.42 eV an atom; and MoO2 after O2, by 1.53 eV an atom. The model keeps such atoms on top, for another dose to remove, so a real film may be less pure, or that solid. With O2 or O3 alone, all 12 checked published processes of Co, Cu, Ni and W gave oxides, which can't grow in these cycles, so the growth of metallic Mo is probably false. In the model all sites are alike, and each fragment and top has the best place that was found, so on this face every site can act as the step's edge, and the terraces have no paths of their own. As the precursor lands, a ligand already lets go of much of its hold on the metal, so its binding includes that, and its first barriers aren't those of the whole molecule. Whether a search finds such a form is partly chance, and can make similar precursors' binding differ by over 2 eV. The precursor's carbon has no sink in the model's main runs, so any that stays shuts the face, and limits the growth by assumption. A lack of deposition by the precursor alone, or a window's upper end, is therefore no sign that it's stable. In the other limit, if its carbon can also become graphite with no barrier, which may be too easy, the precursor alone first goes on depositing at 150 °C in rev-vdW-DF2. MoO3 leaves as fast as its vapour pressure in the model allows at 300 to 350 °C in RPBE. That rate is an upper bound, and the pressure can be several powers of ten off, so any etching, onset or end of growth there is unsure. Near or below the simulated amounts of C* and O*, DFT's layers rebuild the face or react, so their saturation is unsure, and a real face may go on reacting.", "rev-vdW-DF2": 75.0, "r²SCAN+rVV10": 25.0, "optB88-vdW": 50.0}, {"member": "O2 and then H2", "note": "With shared crowding, 0 K. The precursor's own deposition leaves 0 K of rev-vdW-DF2's window if its carbon can also become graphite with no barrier. At 375 °C rev-vdW-DF2 favours solid C after Mo(C6H6)2, by 0.42 eV an atom; and MoO2 after O2, by 1.53 eV an atom; and MoO2 after H2, by 0.40 eV an atom. The model keeps such atoms on top, for another dose to remove, so a real film may be less pure, or that solid. In the model all sites are alike, and each fragment and top has the best place that was found, so on this face every site can act as the step's edge, and the terraces have no paths of their own. As the precursor lands, a ligand already lets go of much of its hold on the metal, so its binding includes that, and its first barriers aren't those of the whole molecule. Whether a search finds such a form is partly chance, and can make similar precursors' binding differ by over 2 eV. The precursor's carbon has no sink in the model's main runs, so any that stays shuts the face, and limits the growth by assumption. A lack of deposition by the precursor alone, or a window's upper end, is therefore no sign that it's stable. In the other limit, if its carbon can also become graphite with no barrier, which may be too easy, the precursor alone first goes on depositing at 150 °C in rev-vdW-DF2. MoO3 leaves as fast as its vapour pressure in the model allows at 300 to 350 °C in RPBE. That rate is an upper bound, and the pressure can be several powers of ten off, so any etching, onset or end of growth there is unsure. Near or below the simulated amounts of C* and O*, DFT's layers rebuild the face or react, so their saturation is unsure, and a real face may go on reacting.", "rev-vdW-DF2": 75.0, "r²SCAN+rVV10": 25.0, "optB88-vdW": 50.0}, {"member": "O3", "note": "With shared crowding, 0 K. The precursor's own deposition leaves 0 K of rev-vdW-DF2's window if its carbon can also become graphite with no barrier. At 375 °C rev-vdW-DF2 favours solid C after Mo(C6H6)2, by 0.42 eV an atom; and MoO2 after O3, by 1.68 eV an atom. The model keeps such atoms on top, for another dose to remove, so a real film may be less pure, or that solid. With O2 or O3 alone, all 12 checked published processes of Co, Cu, Ni and W gave oxides, which can't grow in these cycles, so the growth of metallic Mo is probably false. In the model all sites are alike, and each fragment and top has the best place that was found, so on this face every site can act as the step's edge, and the terraces have no paths of their own. As the precursor lands, a ligand already lets go of much of its hold on the metal, so its binding includes that, and its first barriers aren't those of the whole molecule. Whether a search finds such a form is partly chance, and can make similar precursors' binding differ by over 2 eV. The precursor's carbon has no sink in the model's main runs, so any that stays shuts the face, and limits the growth by assumption. A lack of deposition by the precursor alone, or a window's upper end, is therefore no sign that it's stable. In the other limit, if its carbon can also become graphite with no barrier, which may be too easy, the precursor alone first goes on depositing at 150 °C in rev-vdW-DF2. MoO3 leaves as fast as its vapour pressure in the model allows at 300 to 350 °C in RPBE. That rate is an upper bound, and the pressure can be several powers of ten off, so any etching, onset or end of growth there is unsure. Near or below the simulated amounts of C* and O*, DFT's layers rebuild the face or react, so their saturation is unsure, and a real face may go on reacting.", "rev-vdW-DF2": 75.0, "r²SCAN+rVV10": 25.0, "optB88-vdW": 50.0}, {"member": "O3 and then H2", "note": "With shared crowding, 0 K. The precursor's own deposition leaves 0 K of rev-vdW-DF2's window if its carbon can also become graphite with no barrier. At 375 °C rev-vdW-DF2 favours solid C after Mo(C6H6)2, by 0.42 eV an atom; and MoO2 after O3, by 1.68 eV an atom; and MoO2 after H2, by 0.40 eV an atom. The model keeps such atoms on top, for another dose to remove, so a real film may be less pure, or that solid. In the model all sites are alike, and each fragment and top has the best place that was found, so on this face every site can act as the step's edge, and the terraces have no paths of their own. As the precursor lands, a ligand already lets go of much of its hold on the metal, so its binding includes that, and its first barriers aren't those of the whole molecule. Whether a search finds such a form is partly chance, and can make similar precursors' binding differ by over 2 eV. The precursor's carbon has no sink in the model's main runs, so any that stays shuts the face, and limits the growth by assumption. A lack of deposition by the precursor alone, or a window's upper end, is therefore no sign that it's stable. In the other limit, if its carbon can also become graphite with no barrier, which may be too easy, the precursor alone first goes on depositing at 150 °C in rev-vdW-DF2. MoO3 leaves as fast as its vapour pressure in the model allows at 300 to 350 °C in RPBE. That rate is an upper bound, and the pressure can be several powers of ten off, so any etching, onset or end of growth there is unsure. Near or below the simulated amounts of C* and O*, DFT's layers rebuild the face or react, so their saturation is unsure, and a real face may go on reacting.", "rev-vdW-DF2": 75.0, "r²SCAN+rVV10": 25.0, "optB88-vdW": 50.0}]}]}